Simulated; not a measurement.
{"formula": "PtV4S8", "space_group": "P6_3/mmc", "property": "Bader charges", "method": {"name": "r²SCAN, with Bader's analysis of the density", "program": "our DFT code", "known_error": "In our tests on over 100 crystals, our DFT code's and VASP's mean charges of an element differed by 0.01 e in the median, and by about 0.3 e at most, in perchlorates, where our DFT code's match a calculation with all the electrons."}, "notes": ["A Bader charge is not an oxidation state: in a salt it's usually smaller, and in an alloy it also counts how the atoms share the space.", "Our own script averages the atoms' charges, and gives any maximum of the density on a bond between two like atoms of a non-metal or metalloid to those atoms.", "Electrons between the atoms, as in an electride, count as an atom's unless the density has a maximum there.", "The values leave out spin–orbit coupling.", "The remaining notes are on the crystal's structure and ground state.", "Without a U, r²SCAN can turn an insulating sulfide or selenide with moments into a metal, as r²SCAN did GaV₄S₈ in our tests, though most such metals had no gap in HSE06 either.", "r²SCAN can give a metal moments that are too large, or that the real one lacks, and can choose the wrong order."], "values": {"mean_charges_e": {"Pt": 0.42, "V": 1.43, "S": -0.77}, "mean_basin_volumes_Å3": {"Pt": 16.7, "V": 9.1, "S": 20.1}}, "structure": {"cell": {"a": 6.422, "c": 11.978}, "sites": [["Pt", "2a", 0, 0, 0], ["V", "2b", 0, 0, 0.25], ["V", "6h", 0.4894, 0.9788, 0.25], ["S", "4f", "1/3", "2/3", 0.1222], ["S", "12k", 0.168, 0.336, 0.6308]], "relaxed_in": "r²SCAN", "starting_structure": "a guess, made by putting other elements into a known structure and scaling its cell"}, "ground_state": {"method": "r²SCAN", "program": "our DFT code", "energy_above_hull_meV_per_atom": 104, "magnetic_order": "antiferromagnetic"}, "notes_on_the_results": {"notes": ["The remaining notes are on the crystal's structure and ground state.", "Another structure of this formula, one built by analogy in space group P-1, lies 49 meV per atom below the crystal."]}, "run_times": {"this_property": ["Our DFT code, r²SCAN single point with Bader charges (26 atoms, 320 k-points, spin-polarised): 2.1 min on 16 vCPUs (Intel Xeon)."]}}